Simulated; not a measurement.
{"formula": "Na2SnH2F8", "space_group": "C2/m", "property": "Bader charges", "method": {"name": "r²SCAN, with Bader's analysis of the density", "program": "our DFT code", "known_error": "In our tests on over 100 crystals, our DFT code's and VASP's mean charges of an element differed by 0.01 e in the median, and by about 0.3 e at most, in perchlorates, where our DFT code's match a calculation with all the electrons."}, "notes": ["A Bader charge is not an oxidation state: in a salt it's usually smaller, and in an alloy it also counts how the atoms share the space.", "Our own script averages the atoms' charges, and gives any maximum of the density on a bond between two like atoms of a non-metal or metalloid to those atoms.", "The values leave out spin–orbit coupling.", "The remaining notes are on the crystal's structure and ground state.", "The gap of a halide in r²SCAN is typically 25 to 35% too narrow, by our tests."], "values": {"mean_charges_e": {"Na": 0.92, "Sn": 2.84, "H": 0.76, "F": -0.77}, "mean_basin_volumes_Å3": {"Na": 8.2, "Sn": 9.3, "H": 0.9, "F": 15.6}}, "structure": {"cell": {"a": 7.354, "b": 8.196, "c": 5.535, "beta": 114.39}, "sites": [["Na", "4g", 0, 0.2701, 0], ["Sn", "2c", 0, 0, 0.5], ["H", "4i", 0.3555, 0, 0.2736], ["F", "4i", 0.1513, 0, 0.2718], ["F", "4i", 0.4725, 0, 0.2369], ["F", "8j", 0.1664, 0.1704, 0.7393]], "relaxed_in": "r²SCAN", "starting_structure": "a guess, made by putting other elements into another crystal's structure, and relaxing or resizing it with learned potentials"}, "ground_state": {"method": "r²SCAN", "program": "our DFT code", "energy_above_hull_meV_per_atom": 0, "magnetic_order": "none"}, "run_times": {"this_property": ["Our DFT code, r²SCAN single point with Bader charges (13 atoms, 294 k-points): 28 s on 4 vCPUs (Intel Xeon)."]}}